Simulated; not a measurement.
{"reaction": "WH2Cp2 + CH3CH2OH → WH2(CH3CH2O)Cp + CpH", "what": "Protolysis in the gas: the CH3CH2O of CH3CH2OH takes the place of Cp on W, and that leaves with its H.", "abbreviations": {"CpH": "cyclopentadiene, C5H6", "Cp": "cyclopentadienyl, C5H5"}, "about": "One reaction of two uncharged molecules in the gas. The first is a precursor for atomic layer or chemical vapour deposition, a fragment of one or the product of its earlier exchanges, and the other a co-reactant, etchant, by-product or radical that it may meet. Such reactions run where doses overlap, and are only analogues of those on a surface. The reaction was listed by rule, so the same pair may react faster in another way, and its molecules may never have been made. Each is taken as a monomer, though some, such as BH3 and many of Al's, dimerise. Formulas show which atoms are joined, and no multiple bonds.", "method": {"program": "PySCF 2.15.1, in Gaussian basis sets with density fitting. Elements beyond Kr have scalar-relativistic core potentials, and lighter ones no relativity.", "search": "The learned potential OrbMol-v2 searched each molecule's shapes, conformers and spins. It sought the path from random guesses with the bonds half made, and by drawing the free molecules together, and followed each saddle down on both sides. Isomers of one complex are taken to interconvert freely.", "structures": "The lowest few forms of each molecule and the lowest path's saddles were relaxed in ωB97X-D3(BJ), in def2-TZVP with def2-SVP on C and H. So were that path's intermediates, and the reactants' complex and the deepest one where the potential binds them by over 34 kJ/mol, in one whole spin. That functional also gave the harmonic vibrations (by finite differences), the dipoles, the Mayer bond orders and the Hirshfeld charges, whose free atoms are spherical, spin-restricted Hartree–Fock ones.", "energies": "Single points on those structures in def2-TZVPD, with no counterpoise correction. ωB97M-V is the main method, and each molecule has the spin that is lowest in it. Open shells are unrestricted, and so is a singlet saddle, pair's complex or molecule with a partly filled d shell, where ωB97X-D3(BJ) finds that lower. Those states were tested for stability only in that functional, from which the others start. The d⁰ molecules of Cr, Ru and Os were tested too, unless a doubt says otherwise, but are taken as open shells only where all four functionals prefer that by 8 kJ/mol or more, since exact exchange favours it. Other singlet molecules are restricted and untested. r²SCAN has no exact exchange, and usually puts barriers too low. Spin–orbit coupling is left out, but for the levels of free O, OH and halogen atoms, which are from separate first-order PBE0 runs in our DFT code.", "thermal_terms": "Ideal gases at 1 bar, of rigid rotors with unscaled harmonic vibrations, each in one conformer. The entropy of modes under about 100 cm⁻¹ is damped by Grimme's formula. All the methods share these terms.", "rates": "Transition-state theory from the free reactants over each saddle, with Eckart's tunnelling. That is in series with their meeting, as hard spheres 5 Å across, and with the products' parting, by detailed balance with such a meeting (or for a single product, with its falling apart at kT/h). They're forward rates, in the limit of high pressure, with any complex in a steady state. An error of 10 kJ/mol changes one eightfold at 300 °C. The shared entropies' error can be tenfold too, and isn't in the spread."}, "known_errors": ["Against measurements on small molecules, ωB97M-V missed three of our five marks. Its reaction enthalpies are off by 7 kJ/mol on average (8%) in 27 cases with no transition metal, which passed, and by 20 (24%) in 14 with one, which missed. Its 16 rates of abstraction are off threefold on average, which passed. Its 12 other rates are off twentyfold, and their changes between like cases by 106%, which missed. The worst are its only two of transition metals: Ti(NMe2)4 with NH3 is ten million times too slow, for no known reason, and Fe(CO)4 with H2, which changes spin, 20,000 times too fast. Its 20 activation energies are off by 7 kJ/mol (42%), which missed. In that order CCSD(T), which lacks that Ti case, is off by 6%, 16%, elevenfold, eightfold and 21%. Four more cases have no calculated rate. Nearly all the rates are of silanes and germanes, and none is of Mo, W, Ru, Rh or Ir, nor of an exchange between centres, a silylation, an addition to an oxo or a transfer of O.", "In 47 random cases with a rate, most of them small, a separate search from other random starts gave one over ten times higher in 1 (2%), by 300,000 times, and over ten times lower in 2.", "DFT refines only the potential's lowest saddle for a stage, unless that fails. "], "molecules": {"WH2Cp2": {"spin": "singlet", "reacting_bonds": ["W–C 2.22 Å, order 0.55; summed over that group's 5 donor atoms, 2.46"], "charges_e": ["W +0.17"], "dipole_D": 1.55, "symmetry_number": 2}, "CH3CH2OH": {"spin": "singlet", "reacting_bonds": ["H–O 0.96 Å, order 0.98"], "dipole_D": 1.66, "symmetry_number": 1}, "WH2(CH3CH2O)Cp": {"spin": "singlet", "reacting_bonds": ["W–O 1.83 Å, order 1.17"], "charges_e": ["W +0.31"], "dipole_D": 1.75, "symmetry_number": 1}, "CpH": {"spin": "singlet", "reacting_bonds": ["H–C 1.11 Å, order 0.92"], "dipole_D": 0.49, "symmetry_number": 2}}, "reaction_enthalpy_at_298_K_kJ_mol": {"ωB97M-V": 122.1, "PW6B95-D3(BJ)": 131.0, "PBE0-D3(BJ)": 130.4, "r²SCAN-D4": 110.7, "range": "20.3 kJ/mol, 16% of their mean size", "signs": "agree"}, "of_which_zero_point_kJ_mol": -7.2, "reaction_entropy_at_298_K_J_mol_K": 39.1, "ωB97M-V_reaction_free_energy_at_1_bar_kJ_mol": {"100 °C": 108.1, "200 °C": 105.1, "300 °C": 102.2, "400 °C": 99.4}, "paths": [{"whole_spin": "singlet", "tries": 184, "path": "The lowest found. A lower one may exist.", "stages": [{"saddle_between": "the reactants' complex and the products' complex, by descents on the potential, whose saddle is like this one", "imaginary_mode_cm-1": "1323i", "enthalpy_over_the_free_reactants_at_298_K_kJ_mol": {"ωB97M-V": 149.6, "PW6B95-D3(BJ)": 151.5, "PBE0-D3(BJ)": 135.0, "r²SCAN-D4": 112.5, "range": "39.0 kJ/mol, 28% of their mean size", "signs": "agree"}, "of_which_zero_point_kJ_mol": -7.3, "entropy_at_298_K_J_mol_K": -176.9, "parting": ["W–C 2.14 Å, order 0.70; summed over that group's 5 donor atoms, 2.17", "H–O 1.24 Å, order 0.39"], "forming": ["W–O 2.10 Å, order 0.58", "H–C 1.35 Å, order 0.53"], "charge_on_the_first_reactants_atoms_e": 0.02, "structure_Å": "W 0.00 0.00 0.00; C 0.05 0.66 -2.24; H 0.11 1.70 -2.53; C -1.14 -0.09 -2.03; H -2.16 0.27 -2.17; C -0.78 -1.40 -1.63; H -1.47 -2.22 -1.41; C 0.66 -1.47 -1.60; H 1.26 -2.34 -1.35; C 1.16 -0.20 -1.99; H 2.21 0.09 -2.03; C 0.23 -0.17 3.05; H 0.51 0.51 3.86; C -0.93 -0.03 2.27; H -1.70 0.71 2.46; C -1.08 -1.20 1.40; H -2.04 -1.66 1.15; C 0.24 -1.79 1.42; H 0.45 -2.78 1.00; C 1.04 -1.23 2.57; H 1.70 -1.82 3.21; H 0.10 1.72 0.05; H -1.55 0.67 0.02; C 4.03 1.30 1.38; H 4.52 2.26 1.59; H 4.55 0.82 0.53; H 4.15 0.65 2.26; C 2.56 1.50 1.06; H 2.04 1.99 1.90; H 2.43 2.16 0.18; O 1.93 0.26 0.79; H 1.83 -0.42 1.82"}], "lowest_complexes_found": [{"what": "the reactants' complex", "enthalpy_over_the_free_reactants_at_298_K_kJ_mol": {"ωB97M-V": -31.5, "PW6B95-D3(BJ)": -29.3, "PBE0-D3(BJ)": -31.8, "r²SCAN-D4": -30.1, "range": "2.5 kJ/mol, 8% of their mean size", "signs": "agree"}, "entropy_at_298_K_J_mol_K": -146.9, "parting": ["W–C 2.23 Å, order 0.55; summed over that group's 5 donor atoms, 2.52", "H–O 0.98 Å, order 0.92"], "forming": ["W–O 3.70 Å, order 0.00", "H–C 2.65 Å, order 0.00"], "charge_on_the_first_reactants_atoms_e": 0.07}]}], "rates": {"°C": [100, 200, 300, 400], "log10_rate_constant_cm3_per_molecule_and_s": {"ωB97M-V": [-36.2, -31.8, -28.9, -26.8], "PW6B95-D3(BJ)": [-36.4, -32.0, -29.1, -27.0], "PBE0-D3(BJ)": [-34.3, -30.3, -27.6, -25.8], "r²SCAN-D4": [-31.2, -27.8, -25.6, -24.0], "range": [5.2, 4.2, 3.5, 3.0]}, "ωB97M-V_log10_chance_per_collision": [-26.7, -22.4, -19.5, -17.5], "ωB97M-V_limited_at_300_°C_by": "a saddle", "ωB97M-V_tunnelling_factor_at_the_highest_saddle": [3.2, 2.0, 1.6, 1.4]}, "doubts": ["Some of these results are doubtful; see the notes after them."], "notes_on_the_results": {"doubts": ["On the potential the singlet saddle's descent towards the reactants stops in a strained form, about 121 kJ/mol over them. The way between the two wasn't sought, so the barrier may be higher."]}, "run_times": ["search over shapes, conformers and spins, with the learned potential OrbMol-v2, 4 runs (9 to 23 atoms): 20 to 240 s each on 4 vCPUs (AMD EPYC, Intel Xeon).", "ωB97X-D3(BJ) relaxations and vibrations, and single points in four functionals, in PySCF, 2 runs (21 to 23 atoms): 2,770 to 4,763 s each on 8 vCPUs (AMD EPYC, Intel Xeon).", "ωB97X-D3(BJ) relaxations and vibrations, and single points in four functionals, in PySCF, 2 runs (9 to 11 atoms): 112 to 154 s each on 4 vCPUs (AMD EPYC, Intel Xeon).", "search for a reaction's path, with the learned potential OrbMol-v2, 2 runs (32 atoms): 2,578 to 2,602 s each on 16 vCPUs (AMD EPYC).", "ωB97X-D3(BJ) saddle search and vibrations, and single points in four functionals, in PySCF (32 atoms): 4,286 s on 16 vCPUs (AMD EPYC).", "ωB97X-D3(BJ) relaxation of a complex, its vibrations, and single points in four functionals, in PySCF (32 atoms): 4,249 s on 16 vCPUs (AMD EPYC)."]}